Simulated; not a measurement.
{"formula": "LaNdAl2O6", "space_group": "Imm2", "property": "refractive index and optical absorption", "method": {"name": "r²SCAN by independent particles, moved to HSE06's gap, without excitons, local fields, phonons or spin–orbit coupling", "program": "our DFT code", "known_error": "We have no test with 4f electrons held in the core, and in our tests on 54 other crystals with direct gaps over 1.2 eV, it missed the refractive index measured below the gap by 3% on average."}, "notes": ["The 4f electrons of Nd are held in the core, so every transition from or to them is missing, and the real crystal can absorb light below these onsets. r²SCAN misplaces the f levels of La, so the transitions from or to them are unreliable.", "The remaining notes are on the crystal's structure and ground state.", "Nd is calculated as trivalent, with its 4f electrons held in the core, so their moment and levels are left out. Its PAW file is pslibrary's, regenerated with an added f projector that was set by agreement with VASP.", "The gap in r²SCAN is usually too narrow, but the 4f levels that are left out, above all Pr's and Tb's, can really lie inside a wide gap, and make the real one narrower still."], "structure": {"cell": {"a": 5.331, "b": 7.535, "c": 5.361}, "sites": [["La", "2a", 0, 0, 0], ["Nd", "2b", 0, 0.5, 0.0049], ["Al", "4d", 0, 0.25, 0.501], ["O", "2a", 0, 0, 0.4551], ["O", "2b", 0, 0.5, 0.5542], ["O", "8e", 0.2474, 0.2759, 0.248]], "relaxed_in": "r²SCAN", "starting_structure": "a guess, made by putting other elements into another crystal's structure, and relaxing or resizing it with learned potentials"}, "values": {"refractive_index_at_long_wavelengths": 2.01, "electronic_permittivity": 4.02, "refractive_index_at_589_nm": 2.04, "refractive_index_at_589_nm_by_polarisation": {"along a": 2.03, "along b": 2.02, "along c": 2.05}, "birefringence_at_long_wavelengths": 0.027, "birefringence_at_589_nm": 0.029, "abbe_number": 48, "onset_of_direct_absorption_at_1_per_μm_eV": 5.86, "onset_above_band_gap_eV": 0.68, "onset_of_direct_absorption_at_10_per_μm_eV": 6.48, "direct_absorption_at_589_nm_per_μm": 0, "efficiency_of_an_ideal_solar_cell_0.5_μm_thick_by_direct_absorption_percent": 0.0}, "ground_state": {"method": "r²SCAN", "program": "our DFT code", "energy_above_hull_meV_per_atom": 3, "magnetic_order_without_4f_moments": "none"}, "notes_on_the_results": {"notes": ["Every transition is moved up by 0.96 eV, which makes the least direct gap 5.25 eV, as in HSE06. The band gap in HSE06 is 5.17 eV, and without phonons nothing is absorbed between the two.", "The transition across r²SCAN's least direct gap, at Γ, is forbidden or nearly so: its Kane energy 2|p|²/m is under 0.01 eV. The first transition at that point whose mean Kane energy is 1 eV or more lies 1.18 eV higher.", "Direct absorption that is under 1 per μm, but can still matter in a thick piece, begins at the least direct gap of 5.25 eV.", "Some polarisation reaches 1 per μm at 5.73 eV, and at 6.11 eV all of them do, a spread of 0.37 eV. By axis, it is first reached at 5.79 eV along a, 6.11 eV along b and 5.73 eV along c.", "Up to 12 eV, the mean ε₂, smoothed by 0.1 eV, has peaks of 3.8 at 7.4 eV and 6.7 at 9.4 eV.", "The onsets share the error of HSE06's gap. In our tests on crystals other than halides to which it gave 4 to 6 eV, HSE06 missed 14 measured band gaps by 0.4 eV on average, nearly always too narrow, and 28 edges of absorption by as much, either way."]}, "run_times": {"this_property": ["Our DFT code, HSE06 single point with band energies (10 atoms, 48 k-points, bands at 5 k-points): 52 s on 16 vCPUs (Intel Xeon).", "Our DFT code, r²SCAN single point with independent-particle optics (10 atoms, 144 k-points, 72-point k-mesh for the optics, 76 bands, k·p interpolation between the k-points): 68 s on 4 vCPUs (Intel Xeon).", "Our DFT code, r²SCAN single point with independent-particle optics (10 atoms, 144 k-points, 1 k-point for the optics, 34 empty bands): 26 s on 4 vCPUs (Intel Xeon).", "Together these used 20 vCPU-minutes."]}}